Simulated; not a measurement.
{"formula": "Ba3MgRhO6", "space_group": "R-3c", "property": "infrared spectrum", "method": {"name": "PBEsol+U (U = 3.5 eV on Rh), from the harmonic vibrations at Γ and the Born charges", "program": "dft", "known_error": "In our tests of r²SCAN on 200 measured infrared and Raman lines of 41 crystals, half of the frequencies were within 1.6% and nine in ten within 7%, soft ones worst, but no intensity was compared with a measurement; none of those tests was on a magnet or was in PBEsol+U."}, "notes": ["By symmetry, the optical modes are 4A1g + 10Eg, seen in Raman spectra alone; 6A2u + 11Eu, seen in infrared spectra alone; and 5A1u + 6A2g, seen in neither.", "Only a few kinds of bond are examined in naming a mode's motion, so it may also stretch others.", "The magnetic order has less symmetry than the atoms, and the modes are averaged over its domains, so any splitting that it causes is left out.", "The lines are at their harmonic, transverse frequencies. Stability away from Γ wasn't calculated. Intensities are areas, averaged over directions and for a mole of the formula as it's written. A relative one has the largest as 100, and is null where symmetry forbids the line. Brackets give the direction of the field that is absorbed. Only the main shares of the kinetic energy are given.", "The remaining notes are on the crystal's structure and ground state.", "r²SCAN can choose the wrong magnetic order, or give one to a crystal that really has none."], "caution": "Some of these results are doubtful; see the notes after them.", "structure": {"cell": {"a": 10.175, "c": 11.232}, "sites": [["Ba", "18e", 0.3642, 0, 0.25], ["Mg", "6a", 0, 0, 0.25], ["Rh", "6b", 0, 0, 0], ["O", "36f", 0.0184, 0.1623, 0.3853]], "relaxed_in": "r²SCAN", "starting_structure": "a guess, made by putting other elements into another crystal's structure, and relaxing or resizing it with learned potentials"}, "values": {"infrared_active_lines": 17, "strongest_line_cm-1": 521, "its_intensity_km_per_mol": 2229, "total_intensity_km_per_mol": 7963, "highest_polar_longitudinal_frequency_cm-1": 601, "lines": [{"frequency_cm-1": 87, "symmetry": "A2g", "relative_intensity": null, "raman_active": false, "kinetic_energy": "Ba 99%"}, {"frequency_cm-1": 91, "symmetry": "Eu (⊥ c)", "relative_intensity": 0, "raman_active": false, "kinetic_energy": "Ba 99%"}, {"frequency_cm-1": 91, "symmetry": "Eg", "relative_intensity": null, "raman_active": true, "kinetic_energy": "Ba 99%"}, {"frequency_cm-1": 91, "symmetry": "A1g", "relative_intensity": null, "raman_active": true, "kinetic_energy": "Ba 99%"}, {"frequency_cm-1": 92, "symmetry": "A2u (∥ c)", "relative_intensity": 0, "raman_active": false, "kinetic_energy": "Ba 95%"}, {"frequency_cm-1": 113, "symmetry": "Eg", "relative_intensity": null, "raman_active": true, "kinetic_energy": "Ba 95%"}, {"frequency_cm-1": 121, "symmetry": "A2u (∥ c)", "relative_intensity": 8, "raman_active": false, "kinetic_energy": "Ba 39%, Rh 32%, O 18%"}, {"frequency_cm-1": 124, "symmetry": "Eu (⊥ c)", "relative_intensity": 0, "raman_active": false, "kinetic_energy": "Ba 73%, Rh 20%"}, {"frequency_cm-1": 129, "symmetry": "A1u", "relative_intensity": null, "raman_active": false, "kinetic_energy": "Ba 95%"}, {"frequency_cm-1": 132, "symmetry": "A2g", "relative_intensity": null, "raman_active": false, "kinetic_energy": "Ba 97%"}, {"frequency_cm-1": 139, "symmetry": "Eg", "relative_intensity": null, "raman_active": true, "kinetic_energy": "Ba 93%"}, {"frequency_cm-1": 159, "symmetry": "Eu (⊥ c)", "relative_intensity": 28, "raman_active": false, "kinetic_energy": "Rh 51%, O 28%, Ba 21%"}, {"frequency_cm-1": 169, "symmetry": "Eu (⊥ c)", "relative_intensity": 29, "raman_active": false, "kinetic_energy": "Ba 39%, Rh 34%, O 26%"}, {"frequency_cm-1": 195, "symmetry": "A2g", "relative_intensity": null, "raman_active": false, "kinetic_energy": "O 99%"}, {"frequency_cm-1": 198, "symmetry": "Eg", "relative_intensity": null, "raman_active": true, "kinetic_energy": "O 89%"}, {"frequency_cm-1": 198, "symmetry": "A1g", "relative_intensity": null, "raman_active": true, "kinetic_energy": "O 99%"}, {"frequency_cm-1": 205, "symmetry": "A1u", "relative_intensity": null, "raman_active": false, "kinetic_energy": "Rh 68%, O 28%"}, {"frequency_cm-1": 214, "symmetry": "Eg", "relative_intensity": null, "raman_active": true, "kinetic_energy": "O 78%"}, {"frequency_cm-1": 243, "symmetry": "Eu (⊥ c)", "relative_intensity": 0, "raman_active": false, "kinetic_energy": "Mg 83%"}, {"frequency_cm-1": 250, "symmetry": "A2u (∥ c)", "relative_intensity": 0, "raman_active": false, "kinetic_energy": "O 99%"}, {"frequency_cm-1": 265, "symmetry": "A1u", "relative_intensity": null, "raman_active": false, "kinetic_energy": "O 99%"}, {"frequency_cm-1": 272, "symmetry": "Eg", "relative_intensity": null, "raman_active": true, "kinetic_energy": "Mg 65%, O 34%"}, {"frequency_cm-1": 297, "symmetry": "A2g", "relative_intensity": null, "raman_active": false, "kinetic_energy": "Mg 53%, O 44%"}, {"frequency_cm-1": 305, "symmetry": "Eu (⊥ c)", "relative_intensity": 1, "raman_active": false, "kinetic_energy": "O 97%"}, {"frequency_cm-1": 325, "symmetry": "A2u (∥ c)", "relative_intensity": 64, "raman_active": false, "kinetic_energy": "Mg 79%, O 19%"}, {"frequency_cm-1": 332, "symmetry": "Eg", "relative_intensity": null, "raman_active": true, "kinetic_energy": "O 99%"}, {"frequency_cm-1": 335, "symmetry": "Eu (⊥ c)", "relative_intensity": 15, "raman_active": false, "kinetic_energy": "O 86%"}, {"frequency_cm-1": 356, "symmetry": "Eu (⊥ c)", "relative_intensity": 0, "raman_active": false, "kinetic_energy": "O 96%"}, {"frequency_cm-1": 359, "symmetry": "Eg", "relative_intensity": null, "raman_active": true, "kinetic_energy": "O 94%"}, {"frequency_cm-1": 360, "symmetry": "A2g", "relative_intensity": null, "raman_active": false, "kinetic_energy": "O 56%, Mg 44%"}, {"frequency_cm-1": 375, "symmetry": "Eu (⊥ c)", "relative_intensity": 29, "raman_active": false, "kinetic_energy": "O 81%"}, {"frequency_cm-1": 396, "symmetry": "A2u (∥ c)", "relative_intensity": 11, "raman_active": false, "kinetic_energy": "O 73%, Rh 25%"}, {"frequency_cm-1": 410, "symmetry": "A1g", "relative_intensity": null, "raman_active": true, "kinetic_energy": "O 100%"}, {"frequency_cm-1": 454, "symmetry": "A1u", "relative_intensity": null, "raman_active": false, "kinetic_energy": "O 89%"}, {"frequency_cm-1": 472, "symmetry": "Eu (⊥ c)", "relative_intensity": 16, "raman_active": false, "kinetic_energy": "O 77%, Rh 22%", "motion": "stretches Rh–O"}, {"frequency_cm-1": 487, "symmetry": "A2u (∥ c)", "relative_intensity": 54, "raman_active": false, "kinetic_energy": "O 74%, Rh 21%", "motion": "stretches Rh–O"}, {"frequency_cm-1": 491, "symmetry": "Eg", "relative_intensity": null, "raman_active": true, "kinetic_energy": "O 100%", "motion": "stretches Rh–O"}, {"frequency_cm-1": 518, "symmetry": "A1u", "relative_intensity": null, "raman_active": false, "kinetic_energy": "O 83%, Rh 17%", "motion": "stretches Rh–O"}, {"frequency_cm-1": 521, "symmetry": "Eu (⊥ c)", "relative_intensity": 100, "raman_active": false, "kinetic_energy": "O 83%", "motion": "stretches Rh–O"}, {"frequency_cm-1": 524, "symmetry": "Eg", "relative_intensity": null, "raman_active": true, "kinetic_energy": "O 98%", "motion": "stretches Rh–O"}, {"frequency_cm-1": 567, "symmetry": "A2g", "relative_intensity": null, "raman_active": false, "kinetic_energy": "O 99%", "motion": "stretches Rh–O"}, {"frequency_cm-1": 589, "symmetry": "A1g", "relative_intensity": null, "raman_active": true, "kinetic_energy": "O 100%", "motion": "stretches Rh–O"}]}, "ground_state": {"method": "r²SCAN", "program": "dft", "energy_above_hull_meV_per_atom": 0, "magnetic_order": "ferromagnetic", "kind_of_order_is_decided_in_this_method": false}, "notes_on_the_results": {"notes": ["Those differ slightly, which adds to the error of any difference between the runs, and can by itself fail a check.", "In r²SCAN the gap is under 0.3 eV, so the crystal was relaxed again in PBEsol+U, with a U of 3.5 eV on Rh. These results are for that crystal, and the structure that is given is the one from which it began. The new cell is 2.3% smaller, and its gap on the k-mesh is 0.46 eV.", "The Born charges, as means over directions and each element's atoms, are 2.95 for Ba, 1.85 for Mg, 3.15 for Rh and −2.31 for O. A line's dipole needn't follow from the mean Born charges, since their principal values run from 2.28 to 3.49 for Ba, from 1.19 to 3.16 for Mg and from −3.47 to −1.70 for O.", "The remaining notes are on the crystal's structure and ground state.", "The magnetic order is undecided, since the lowest states are too close to rank with confidence.", "A distortion to a lower symmetry strains the crystal by up to 1.1% and shifts atoms by up to 0.04 Å, which is averaged out in the structure that is given.", "Without a U, the gap in r²SCAN of a compound with moments on an open d shell can be several times too narrow.", "The ground state leaves out spin–orbit coupling, which is strong on Rh, and can change or remove the moments, and with them the order and any gap."]}, "run_times": {"this_property": ["PBEsol+U single point, 6 runs (22 atoms, spin-polarised): from 13 s (16 k-points, light settings) to 21 s (32 k-points) on 4 vCPUs (AMD EPYC), summing to 94 s.", "PBEsol+U single point (22 atoms, 128 k-points, spin-polarised): 19 s on 16 vCPUs (AMD EPYC).", "PBEsol+U search for the lowest filling of the orbitals, 2 runs (22 atoms, spin-polarised, light settings): 19 s (12 k-points) and 79 s (8 k-points) on 4 vCPUs (AMD EPYC).", "PBEsol+U relaxation, 2 runs (22 atoms, spin-polarised): 26 s (54 k-points, 8 steps) and 27 s (128 k-points, 2 steps) on 16 vCPUs (AMD EPYC).", "PBEsol+U single point (22 atoms, 16 k-points, spin-polarised, light settings): 31 s on 4 vCPUs (AMD EPYC).", "PBEsol+U single point with band energies, 2 runs (22 atoms, 128 k-points, spin-polarised): 21 s (bands at 21 k-points) and 37 s (bands at 130 k-points) on 16 vCPUs (AMD EPYC).", "PBEsol+U DFPT Γ-point phonons, permittivity and Born charges with their ground state (22 atoms, 128 k-points, further k-points of its own for the field's response, spin-polarised): 7.6 min on 16 vCPUs (AMD EPYC).", "Together these used 2.8 vCPU-hours."]}}